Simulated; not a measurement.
{"material": "I4₁md NbAs(001) on I4/mmm Ca₄Bi₂O(001)", "family": "metals on semiconductors and insulators", "design": {"substrate": "Ca4Bi2O", "film": "NbAs", "fit": 1}, "method": "One abrupt interface between two stoichiometric slabs in vacuum, at 0 K, with the film strained to the substrate. The bulk runs that line the slabs up are on that build too, but HSE06's edges are from an earlier one, and keep the places that they have there against the middle of r²SCAN+rVV10's gap. Indices are on the axes of each space group's standard setting. Each crystal was relaxed beforehand in r²SCAN+rVV10 in VASP. The learned potential PET-MAD ranked its faces and endings, and with D3 chose the arrangement, and but for magnetic metals and some other magnets set the film's thinning and inner displacements and each slab's far face, which DFT holds as they are. On earlier builds of our DFT code (PAW, 480 eV, dipole correction), r²SCAN+rVV10 first relaxed up to 6 Å on each side of the interface, and the same atoms of each slab alone, for up to three pairs of endings. The reported pair is the one that then had the highest work of separation less the cost of its two cuts, which is the potential's less what the bare slabs gain in DFT. The (001) of NbAs is cut with its metal outermost. Wherever its bare slab's outer plane isn't yet wholly of As, the method starts that slab again with its outer bilayer slid and turned over, so that each Nb lies over an atom of As in the next bilayer, and each As over one of Nb. The film is then joined to the substrate again. PET-MAD, with D3, tries 48 placings of the two relaxed slabs as rigid bodies, and r²SCAN+rVV10 relaxes the best. That cell ends 0.81 J/m² below the first, so it's reported, and its positions from the learned potential are that placing's. In the reported joined cell, NbAs's outer plane is wholly of As. The other bare slab is the search's own, and may not be its lowest. Band edges are those of the unstrained bulk crystals in HSE06, plus any spin–orbit shift, lined up by the atoms' potentials in each slab's middle, and followed to the interface along any field there. The spin–orbit shifts of Ca₄Bi₂O are HSE06's own, on that build. They're how far the whole zone's edges move, against the mean potential, when the coupling is turned on.", "check_against_measurements": {"summary": "The barriers were compared with published measurements on 249 pairs, whatever face was measured and with a pair's two barriers related by its measured gap, and were 0.45 eV off for electrons and 0.53 for holes (root mean square), with the largest misses on wide gaps. Their differences between two substrates under one metal beat predicting none, though for electrons only narrowly without the gaps of over 5 eV, but those between two metals on one substrate didn't: they were 0.44 eV off against 0.38, though 70% of those measured at 0.2 eV or more had the right sign. The works were compared with those of 62 pairs, mostly from liquid drops on ceramics or glass and then raised by 28% (the median by which the solid metals' calculated surface energies exceed their liquids' measured surface tensions), and were 0.76 J/m² too high on average, most of all on nitrides, SiC and diamond, and their differences were worse than predicting none (1.04 against 0.54 J/m²). The dipole is unchecked. Where two metals' barriers were calculated to differ by 0.65 eV or more, the measured difference was typically a third of that, so a ranking of metals is the calculation's, and may not hold in real contacts. The 25 electron barriers that were calculated at 0.6 eV or less, with 1.5 eV or more for holes, were 0.5 eV too low on average. About a fifth of the library was added after this comparison: most of its magnets, ordered alloys and semimetals, every crystal of over 24 atoms, and those with Pr, Nd or a noble gas. Eleven electron barriers with those metals, seven of them Cr's, were then 0.77 eV off, or 0.43 without Cr on BN, which was 2.2 eV too low. Three more were stopped unfinished.", "properties": {"electron barrier": {"bar": "missed, with an error in a change of substrate of 0.63 eV, against a bar of 0.40 and 1.31 for predicting no change", "least_change_taken_as_resolved": "0.65 eV"}, "hole barrier": {"bar": "missed, with an error in a change of substrate of 0.80 eV, against a bar of 0.40 and 1.71 for predicting no change", "least_change_taken_as_resolved": "0.8 eV"}}, "failed": {"a barrier's change between two metals on one substrate": "an error of 0.44 eV, against a bar of 0.40 and 0.38 for predicting no change", "work of separation": "an error in a change of 1.04 J/m², against a bar of 0.45 and 0.54 for predicting no change"}}, "known_limit": "Against measurements of liquid metals on crystals with a gap, this method's works of separation did worse than predicting no change. They are those of ideal, clean faces, and can be many times the measured ones, above all on diamond, SiC and nitrides. Our DFT code often warns that a k-mesh, which is shifted off Γ, lacks the crystal's symmetry. For 107 bulk crystals with that warning, the HSE06 gaps were within 0.1 eV of VASP's. Its effect on the slabs is untested.", "warnings": ["Nothing tests how far the two crystals would react in time, or whether this interface could be grown. Other faces, endings or oxygen contents can give very different values."], "caution": "Some of these results are doubtful; see the notes after them.", "substrate": {"formula": "Ca4Bi2O", "space_group": "I4/mmm", "lattice_lengths_A": [4.722, 4.722, 16.466], "face": "(001)", "cells_in_the_ending": 1, "outer_planes_before_relaxing": "Ca, Bi at 0.4 Å, Ca₂O at 2.7 Å", "on_the_relaxed_bare_face": "each element's outermost atom lies at a depth of 0.0 Å for Ca, 0.2 Å for Bi and 2.5 Å for O", "hse06_gap_eV": 0.85, "r2scan_rvv10_gap_without_spin_orbit_coupling_eV": 1.16, "spin_orbit_coupling_included": true, "bare_ionisation_energy_eV": 3.45, "bare_electron_affinity_eV": 2.6}, "film": {"formula": "NbAs", "space_group": "I4_1md", "lattice_lengths_A": [3.454, 3.454, 11.718], "face": "(001)", "cells_in_the_ending": 1, "outer_planes_before_relaxing": "Nb, As at 1.0 Å, Nb at 2.9 Å", "on_the_relaxed_bare_face": "each element's outermost atom lies at a depth of 0.0 Å for As and 1.1 Å for Nb", "note": "The lattice lengths are the unstrained crystal's, and the bare levels the strained film's.", "bare_work_function_eV": 4.44}, "fit": "2 cells of NbAs(001) on 1 of Ca₄Bi₂O(001), with [110] along [010], in 22.3 Å² and 37 atoms; the film is strained by −3.3% and −3.3% in the plane and +3.7% along its normal", "values": {"electron_barrier_eV": null, "hole_barrier_eV": null, "work_of_separation_J_per_m2": 0.8, "shortest_distance_across_A": 3.23, "interface_dipole_eV": null}, "standard_errors": {"electron_barrier_eV": null, "hole_barrier_eV": null, "interface_dipole_eV": null}, "definitions": {"electron_barrier_eV": "The substrate's conduction edge less the Fermi level.", "hole_barrier_eV": "The Fermi level less the substrate's valence edge.", "work_of_separation_J_per_m2": "The energy to part the interface into two relaxed slabs, with the film still strained.", "shortest_distance_across_A": "The shortest distance between an atom of the substrate and one of the film.", "interface_dipole_eV": "How far joining raises the film's levels against the substrate's, from where a common vacuum level puts them.", "standard_errors": "Rough allowances for a field in a slab, charge in r²SCAN's bands or a semimetal's gap on the k-mesh. They aren't statistical, and leave out the method's own error."}, "search": ["the learned potential PET-MAD, with D3's dispersion, relaxed 32 placings, and has a work of separation of 2.17 J/m² for the first joined cell, against its own bare slabs", "Ca₄Bi₂O ends, before relaxing and in one cell of its face, in Ca, Bi at 0.4 Å, Ca₂O at 2.7 Å", "NbAs ends, before relaxing and in one cell of its face, in Nb, As at 1.0 Å, Nb at 2.9 Å"], "other_endings": [], "bonding": "shortest distance across 3.23 Å (As–Ca, the film's atom first); contacts within 1.17 times their covalent radii and 0.7 Å of both atoms' shortest: As–Ca 17.9 per nm² at 3.23–3.28 Å, Nb–Ca 4.5 per nm² at 3.40 Å", "structure": {"cell_A": [[4.722, 0.0, 0.0], [0.0, 4.722, 0.0], [0.0, 0.0, 48.0]], "symbols": "Ca Bi Ca Ca O Bi Ca Ca Bi Ca Ca O Bi Ca Ca Bi Ca Ca O Bi Ca As Nb As Nb As Nb As Nb As Nb As Nb As Nb As Nb", "substrate_atoms": 21, "positions_from_the_learned_potential_A": [[4.72, 0.0, 6.94], [2.36, 2.36, 7.09], [2.36, 4.72, 9.47], [4.72, 2.36, 9.47], [4.72, 4.72, 9.4], [2.36, 2.36, 11.79], [0.0, 0.0, 12.16], [2.36, 2.36, 15.02], [0.0, 0.0, 15.39], [0.0, 2.36, 17.7], [2.36, 0.0, 17.7], [2.36, 2.36, 17.7], [0.0, 0.0, 20.02], [2.36, 2.36, 20.39], [0.0, 0.0, 23.25], [2.36, 2.36, 23.62], [2.36, 4.72, 25.96], [4.72, 2.36, 25.96], [4.72, 4.72, 26.02], [2.36, 2.36, 28.32], [0.0, 0.0, 28.49], [0.05, 2.28, 41.06], [0.06, 4.64, 40.04], [1.24, 3.47, 38.04], [3.6, 3.47, 37.01], [0.06, 4.65, 35.05], [0.06, 2.29, 34.02], [0.06, 2.29, 31.15], [2.42, 2.29, 32.24], [2.41, 4.64, 41.06], [2.42, 2.28, 40.04], [3.6, 1.11, 38.04], [1.24, 1.11, 37.01], [2.42, 2.29, 35.05], [2.42, 4.65, 34.02], [2.42, 4.65, 31.15], [0.06, 4.65, 32.24]], "relaxed_positions_A": [[4.72, 0.0, 6.94], [2.36, 2.36, 7.09], [2.36, 4.72, 9.47], [4.72, 2.36, 9.47], [4.72, 4.72, 9.4], [2.36, 2.36, 11.79], [0.0, 0.0, 12.16], [2.36, 2.36, 15.02], [0.0, 0.0, 15.39], [0.0, 2.36, 17.7], [2.36, 0.0, 17.7], [2.36, 2.36, 17.7], [0.0, 0.0, 20.02], [2.36, 2.36, 20.39], [0.0, 0.0, 23.25], [2.36, 2.36, 23.62], [2.37, 4.72, 25.9], [4.73, 2.36, 25.9], [4.73, 4.72, 25.78], [2.37, 2.35, 28.25], [0.01, -0.01, 28.8], [0.03, 2.31, 40.99], [0.04, 4.67, 39.97], [1.22, 3.49, 37.97], [3.58, 3.49, 36.93], [0.04, 4.67, 34.98], [0.04, 2.31, 33.94], [0.04, 2.32, 31.04], [2.4, 2.31, 32.11], [2.4, 4.67, 40.99], [2.4, 2.31, 39.97], [3.58, 1.13, 37.97], [1.22, 1.13, 36.93], [2.4, 2.31, 34.98], [2.4, 4.67, 33.94], [2.4, 4.68, 31.04], [0.04, 4.68, 32.2]], "largest_force_eV_per_A": 0.045}, "notes_on_the_results": {"warnings": ["The Fermi level has reached r²SCAN's own valence band, whose carriers hold it back, so the barriers are less sure. The edges are read just behind the relaxed atoms.", "The joined cell has rearranged, moving an atom of Nb in NbAs by 2.1 Å, and another search could end elsewhere.", "Alone, the slab of NbAs has rearranged, moving an atom of Nb by 2.1 Å, much as in the joined cell. Its bare levels are that slab's, and the work is measured against it.", "The new slab is one more start, and not a search of the face's reconstructions, and the second joined cell is one more placing. A lower joined cell would have a higher work, and could have another line-up and dipole. The comparison with measurements had each search's own bare slabs and joined cell, so it doesn't test a work that is found this way.", "The comparison with measurements had no search of the whole zone, and took every spin–orbit shift from r²SCAN, so it doesn't test how the edges of Ca₄Bi₂O are found here."], "why_null": "Values of electron_barrier_eV, hole_barrier_eV and interface_dipole_eV that aren't known to be sound are left out."}, "run_times": ["structure search with the learned potential PET-MAD and D3 (37 atoms): 69 s on 16 vCPUs (AMD EPYC).", "r²SCAN+rVV10 potentials and edges of a bulk crystal in our DFT code (7 atoms): 9 s on 16 vCPUs (Intel Xeon).", "HSE06 band edges of a bulk crystal in our DFT code (7 atoms): 7 s on 16 vCPUs (AMD EPYC).", "r²SCAN+rVV10 relaxation of a slab in our DFT code, 3 runs (16 to 37 atoms): 36 to 113 s each on 16 vCPUs (AMD EPYC).", "r²SCAN+rVV10 single point of a slab in our DFT code, 3 runs (16 to 37 atoms): 21 to 68 s each on 16 vCPUs (AMD EPYC).", "r²SCAN+rVV10 single point of a slab in our DFT code, 2 runs (37 atoms): 70 to 80 s each on 16 vCPUs (AMD EPYC).", "r²SCAN+rVV10 single point of a slab in our DFT code, 3 runs (16 to 21 atoms): 31 to 44 s each on 8 vCPUs (AMD EPYC).", "potentials and band edges of a bulk crystal in our DFT code, in r²SCAN+rVV10 (7 atoms): 11 s on 16 vCPUs (Intel Xeon).", "r²SCAN+rVV10 relaxation of a slab in our DFT code (16 atoms): 41 s on 8 vCPUs (AMD EPYC).", "search of a film's placings with the learned potential PET-MAD and D3 (37 atoms): 44 s on 16 vCPUs (AMD EPYC).", "r²SCAN+rVV10 relaxation of a slab in our DFT code (37 atoms): 119 s on 16 vCPUs (Intel Xeon).", "HSE06 band edges of Ca₄Bi₂O, at listed points and over the zone, in our DFT code (7 atoms): 16 s on 16 vCPUs (Intel Xeon).", "HSE06 band edges of Ca₄Bi₂O over the zone, without and with spin–orbit coupling, each started from r²SCAN, in our DFT code (7 atoms): 54 s on 16 vCPUs (Intel Xeon)."]}